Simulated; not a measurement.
{"formula": "Tl2GeAs2Te6", "space_group": "P-3", "property": "Bader charges", "method": {"name": "r²SCAN+rVV10, with Bader's analysis of the density", "program": "our DFT code", "known_error": "In our tests on over 100 crystals, our DFT code's and VASP's mean charges of an element differed by 0.01 e in the median, and by about 0.3 e at most, in perchlorates, where our DFT code's match a calculation with all the electrons."}, "notes": ["A Bader charge is not an oxidation state: in a salt it's usually smaller, and in an alloy it also counts how the atoms share the space.", "Our own script averages the atoms' charges, and gives any maximum of the density on a bond between two like atoms of a non-metal or metalloid to those atoms.", "Electrons between the atoms, as in an electride, count as an atom's unless the density has a maximum there.", "The values leave out spin–orbit coupling."], "caution": "The crystal's structure or ground state is in some doubt; see the notes after the results.", "structure": {"cell": {"a": 7.407, "c": 7.481}, "sites": [["Tl", "2d", "1/3", "2/3", 0.3889], ["Ge", "1a", 0, 0, 0], ["As", "2d", "1/3", "2/3", 0.9371], ["Te", "6g", 0.0896, 0.323, 0.7604]], "relaxed_in": "r²SCAN+rVV10", "starting_structure": "a guess, made by putting other elements into a structure that a learned potential had relaxed, and scaling its cell"}, "values": {"mean_charges_e": {"Tl": 0.47, "Ge": 0.53, "As": 0.03, "Te": -0.26}, "mean_basin_volumes_Å3": {"Tl": 31.0, "Ge": 17.0, "As": 25.1, "Te": 37.7}}, "ground_state": {"method": "r²SCAN+rVV10", "program": "our DFT code", "energy_above_hull_meV_per_atom": 77, "magnetic_order": "none"}, "notes_on_the_results": {"notes": ["The remaining notes are on the crystal's structure and ground state.", "The ground state's bands, in r²SCAN+rVV10, touch or overlap only slightly, and that functional can close a real gap."]}, "run_times": {"this_property": ["Our DFT code, r²SCAN+rVV10 single point with Bader charges (11 atoms, 5×5×5 k-mesh): 51 s on 4 vCPUs (Intel Xeon)."]}}